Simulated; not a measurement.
{"formula": "Ni6Ga2H", "space_group": "Fm-3m", "property": "Bader charges", "method": {"name": "r²SCAN, with Bader's analysis of the density", "program": "our DFT code", "known_error": "In our tests on over 100 crystals, our DFT code's and VASP's mean charges of an element differed by 0.01 e in the median, and by about 0.3 e at most, in perchlorates, where our DFT code's match a calculation with all the electrons."}, "notes": ["A Bader charge is not an oxidation state: in a salt it's usually smaller, and in an alloy it also counts how the atoms share the space.", "Our own script averages the atoms' charges, and gives any maximum of the density on a bond between two like atoms of a non-metal or metalloid to those atoms.", "Electrons between the atoms, as in an electride, count as an atom's unless the density has a maximum there."], "caution": "The crystal's structure or ground state is in some doubt; see the notes after the results.", "structure": {"cell": {"a": 7.123}, "sites": [["Ni", "24e", 0.2531, 0, 0], ["Ga", "8c", 0.25, 0.25, 0.25], ["H", "4a", 0, 0, 0]], "relaxed_in": "r²SCAN", "starting_structure": "a guess, made by putting other elements into another crystal's structure, and relaxing or resizing it with learned potentials"}, "values": {"mean_charges_e": {"Ni": -0.11, "Ga": 0.45, "H": -0.25}, "mean_basin_volumes_Å3": {"Ni": 10.9, "Ga": 11.1, "H": 2.7}}, "ground_state": {"method": "r²SCAN", "program": "our DFT code", "energy_above_hull_meV_per_atom": 0, "magnetic_order": "ferromagnetic"}, "notes_on_the_results": {"notes": ["The remaining notes are on the crystal's structure and ground state.", "Learned potentials relaxed some other structures of this formula and put them higher, and DFT didn't calculate them, so one may still be lower.", "DFT often gives a metal weak moments that the real one lacks, so this one's may not be real."]}, "run_times": {"this_property": ["Our DFT code, r²SCAN single point with Bader charges (9 atoms, 1,024 k-points, spin-polarised): 18 s on 4 vCPUs (AMD EPYC)."]}}